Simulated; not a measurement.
{"material": "Fm-3m La(100) on F-43m AlP(110)", "family": "metals on semiconductors and insulators", "design": {"substrate": "AlP", "film": "La Fm-3m", "fit": 1}, "method": "One abrupt interface between two stoichiometric slabs in vacuum, at 0 K, with the film strained to the substrate. Indices are on the axes of each space group's standard setting. Each crystal was relaxed beforehand in r²SCAN+rVV10 in VASP. The learned potential PET-MAD ranked its faces and endings, and with D3 chose the arrangement, and but for magnetic metals and some other magnets set the film's thinning and inner displacements and each slab's far face, which DFT holds as they are. r²SCAN+rVV10 in our DFT code (PAW, 480 eV, dipole correction) relaxed up to 6 Å on each side of the interface, and the same atoms of each slab alone, for up to three pairs of endings. The values are those of the pair with the highest work of separation less the cost of its two cuts, which is the potential's less what the bare slabs gain in DFT. Band edges are those of the unstrained bulk crystals in HSE06, plus any spin–orbit shift from r²SCAN in VASP, lined up by the atoms' potentials in each slab's middle, and followed to the interface along any field there.", "check_against_measurements": {"summary": "The barriers were compared with published measurements on 249 pairs, whatever face was measured and with a pair's two barriers related by its measured gap, and were 0.45 eV off for electrons and 0.53 for holes (root mean square), with the largest misses on wide gaps. Their differences between two substrates under one metal beat predicting none, though for electrons only narrowly without the gaps of over 5 eV, but those between two metals on one substrate didn't: they were 0.44 eV off against 0.38, though 70% of those measured at 0.2 eV or more had the right sign. The works were compared with those of 62 pairs, mostly from liquid drops on ceramics or glass and then raised by 28% (the median by which the solid metals' calculated surface energies exceed their liquids' measured surface tensions), and were 0.76 J/m² too high on average, most of all on nitrides, SiC and diamond, and their differences were worse than predicting none (1.04 against 0.54 J/m²). The dipole is unchecked. Where two metals' barriers were calculated to differ by 0.65 eV or more, the measured difference was typically a third of that, so a ranking of metals is the calculation's, and may not hold in real contacts. The 25 electron barriers that were calculated at 0.6 eV or less, with 1.5 eV or more for holes, were 0.5 eV too low on average. About a fifth of the library was added after this comparison: most of its magnets, ordered alloys and semimetals, every crystal of over 24 atoms, and those with Pr, Nd or a noble gas. Eleven electron barriers with those metals, seven of them Cr's, were then 0.77 eV off, or 0.43 without Cr on BN, which was 2.2 eV too low. Three more were stopped unfinished.", "properties": {"electron barrier": {"bar": "missed, with an error in a change of substrate of 0.63 eV, against a bar of 0.40 and 1.31 for predicting no change", "least_change_taken_as_resolved": "0.65 eV"}, "hole barrier": {"bar": "missed, with an error in a change of substrate of 0.80 eV, against a bar of 0.40 and 1.71 for predicting no change", "least_change_taken_as_resolved": "0.8 eV"}}, "failed": {"a barrier's change between two metals on one substrate": "an error of 0.44 eV, against a bar of 0.40 and 0.38 for predicting no change", "work of separation": "an error in a change of 1.04 J/m², against a bar of 0.45 and 0.54 for predicting no change"}}, "known_limit": "Against measurements of liquid metals on crystals with a gap, this method's works of separation did worse than predicting no change. They are those of ideal, clean faces, and can be many times the measured ones, above all on diamond, SiC and nitrides. Our DFT code often warns that a k-mesh, which is shifted off Γ, lacks the crystal's symmetry. For 107 bulk crystals with that warning, the HSE06 gaps were within 0.1 eV of VASP's. Its effect on the slabs is untested.", "warnings": ["Nothing tests how far the two crystals would react in time, or whether this interface could be grown. Other faces, endings or oxygen contents can give very different values."], "caution": "Some of these results are doubtful; see the notes after them.", "substrate": {"formula": "AlP", "space_group": "F-43m", "lattice_lengths_A": [5.464, 5.464, 5.464], "face": "(110)", "cells_in_the_ending": 1, "outer_planes_before_relaxing": "AlP, AlP at 1.9 Å", "on_the_relaxed_bare_face": "each element's outermost atom lies at a depth of 0.0 Å for P and 0.6 Å for Al", "hse06_gap_eV": 2.27, "r2scan_rvv10_gap_without_spin_orbit_coupling_eV": 1.86, "spin_orbit_coupling_included": false, "bare_ionisation_energy_eV": 6.29, "bare_electron_affinity_eV": 4.02}, "film": {"formula": "La", "space_group": "Fm-3m", "lattice_lengths_A": [5.255, 5.255, 5.255], "face": "(100)", "cells_in_the_ending": 1, "outer_planes_before_relaxing": "La, La at 2.6 Å", "note": "The lattice lengths are the unstrained crystal's, and the bare levels the strained film's.", "bare_work_function_eV": 2.79}, "fit": "6 cells of La(100) on 4 of AlP(110), with [011] along [1-10], in 84.4 Å² and 110 atoms; the film is strained by +4.0% and −2.0% in the plane and −2.5% along its normal", "values": {"electron_barrier_eV": 0.62, "hole_barrier_eV": 1.64, "work_of_separation_J_per_m2": 1.98, "shortest_distance_across_A": 2.91, "interface_dipole_eV": -1.85}, "standard_errors": {}, "definitions": {"electron_barrier_eV": "The substrate's conduction edge less the Fermi level.", "hole_barrier_eV": "The Fermi level less the substrate's valence edge.", "work_of_separation_J_per_m2": "The energy to part the interface into two relaxed slabs, with the film still strained.", "shortest_distance_across_A": "The shortest distance between an atom of the substrate and one of the film.", "interface_dipole_eV": "How far joining raises the film's levels against the substrate's, from where a common vacuum level puts them."}, "search": ["the learned potential PET-MAD, with D3's dispersion, relaxed 32 placings, and has a work of separation of 1.92 J/m² for this one", "AlP ends, before relaxing and in one cell of its face, in AlP, AlP at 1.9 Å"], "other_endings": [], "bonding": "shortest distance across 2.91 Å (La–P, the film's atom first); contacts within 1.17 times their covalent radii and 0.7 Å of both atoms' shortest: La–P 11.8 per nm² at 2.91–3.36 Å, La–Al 14.2 per nm² at 3.18–3.41 Å", "structure": {"cell_A": [[7.727, 0.0, 0.0], [0.0, 10.927, 0.0], [0.0, 0.0, 43.2]], "symbols": "Al P Al P Al P Al P Al P Al P Al P Al P Al P Al P Al P Al P Al P Al P Al P Al P Al P Al P Al P Al P Al P Al P Al P Al P Al P Al P Al P Al P Al P Al P Al P Al P Al P Al P Al P Al P Al P Al P Al P Al P La La La La La La La La La La La La La La La La La La La La La La La La La La La La La La", "substrate_atoms": 80, "positions_from_the_learned_potential_A": [[1.93, 2.33, 7.25], [7.72, 1.22, 6.64], [7.73, 0.0, 8.66], [1.93, 4.1, 8.76], [1.93, 2.72, 10.7], [0.0, 1.34, 10.66], [0.0, 0.0, 12.6], [1.93, 4.1, 12.6], [1.93, 2.73, 14.54], [0.0, 1.37, 14.54], [0.0, 0.0, 16.47], [1.93, 4.1, 16.47], [1.93, 2.73, 18.4], [0.0, 1.37, 18.4], [0.01, 10.86, 20.25], [1.92, 4.17, 20.32], [1.94, 2.73, 22.17], [7.72, 1.39, 22.06], [7.67, 0.19, 24.04], [1.98, 3.72, 24.28], [1.93, 7.79, 7.25], [7.72, 6.69, 6.64], [7.73, 5.47, 8.66], [1.93, 9.56, 8.76], [1.93, 8.18, 10.7], [0.0, 6.81, 10.66], [0.0, 5.46, 12.6], [1.93, 9.56, 12.6], [1.93, 8.2, 14.54], [0.0, 6.83, 14.54], [0.0, 5.46, 16.47], [1.93, 9.56, 16.47], [1.93, 8.2, 18.4], [0.0, 6.83, 18.4], [7.72, 5.52, 20.37], [1.94, 9.51, 20.35], [1.92, 8.19, 22.32], [7.72, 6.8, 22.45], [0.06, 5.17, 24.28], [1.86, 9.71, 24.16], [5.79, 2.33, 7.25], [3.86, 1.22, 6.64], [3.86, 0.0, 8.66], [5.79, 4.1, 8.76], [5.8, 2.72, 10.7], [3.86, 1.34, 10.66], [3.86, 0.0, 12.6], [5.8, 4.1, 12.6], [5.8, 2.73, 14.54], [3.86, 1.37, 14.54], [3.86, 0.0, 16.47], [5.8, 4.1, 16.47], [5.8, 2.73, 18.4], [3.86, 1.37, 18.4], [3.87, 10.86, 20.25], [5.79, 4.17, 20.32], [5.8, 2.73, 22.17], [3.86, 1.39, 22.06], [3.81, 0.19, 24.04], [5.84, 3.72, 24.28], [5.79, 7.79, 7.25], [3.86, 6.69, 6.64], [3.86, 5.47, 8.66], [5.79, 9.56, 8.76], [5.8, 8.18, 10.7], [3.86, 6.81, 10.66], [3.86, 5.46, 12.6], [5.8, 9.56, 12.6], [5.8, 8.2, 14.54], [3.86, 6.83, 14.54], [3.86, 5.46, 16.47], [5.8, 9.56, 16.47], [5.8, 8.2, 18.4], [3.86, 6.83, 18.4], [3.86, 5.53, 20.37], [5.8, 9.5, 20.35], [5.79, 8.19, 22.31], [3.86, 6.8, 22.44], [3.93, 5.18, 24.28], [5.73, 9.71, 24.16], [6.35, 8.44, 36.56], [0.56, 6.63, 34.21], [6.34, 8.46, 31.49], [0.75, 6.98, 29.04], [7.63, 8.21, 25.76], [6.35, 4.8, 36.56], [0.56, 2.99, 34.21], [6.34, 4.82, 31.49], [0.05, 2.71, 29.16], [5.96, 4.93, 26.92], [6.35, 1.16, 36.56], [0.56, 10.27, 34.21], [6.34, 1.18, 31.49], [1.12, 10.16, 28.95], [5.75, 1.26, 26.3], [2.48, 8.44, 36.56], [4.42, 6.63, 34.21], [2.48, 8.46, 31.49], [4.61, 6.97, 29.04], [3.76, 8.21, 25.75], [2.48, 4.8, 36.56], [4.42, 2.99, 34.21], [2.48, 4.82, 31.49], [3.91, 2.7, 29.16], [2.09, 4.94, 26.92], [2.48, 1.16, 36.56], [4.42, 10.27, 34.21], [2.48, 1.18, 31.49], [4.98, 10.15, 28.96], [1.89, 1.26, 26.29]], "relaxed_positions_A": [[1.93, 2.33, 7.25], [7.72, 1.22, 6.64], [7.73, 0.0, 8.66], [1.93, 4.1, 8.76], [1.93, 2.72, 10.7], [0.0, 1.34, 10.66], [0.0, 0.0, 12.6], [1.93, 4.1, 12.6], [1.93, 2.73, 14.54], [0.0, 1.37, 14.54], [0.0, 0.0, 16.47], [1.93, 4.1, 16.47], [1.93, 2.73, 18.4], [0.0, 1.37, 18.4], [0.01, 10.88, 20.29], [1.93, 4.12, 20.34], [1.94, 2.74, 22.26], [7.73, 1.39, 22.12], [7.74, 0.16, 24.1], [1.95, 3.8, 24.35], [1.93, 7.79, 7.25], [7.72, 6.69, 6.64], [7.73, 5.47, 8.66], [1.93, 9.56, 8.76], [1.93, 8.18, 10.7], [0.0, 6.81, 10.66], [0.0, 5.46, 12.6], [1.93, 9.56, 12.6], [1.93, 8.2, 14.54], [0.0, 6.83, 14.54], [0.0, 5.46, 16.47], [1.93, 9.56, 16.47], [1.93, 8.2, 18.4], [0.0, 6.83, 18.4], [7.73, 5.49, 20.36], [1.94, 9.51, 20.36], [1.94, 8.18, 22.33], [7.73, 6.79, 22.39], [0.02, 5.28, 24.28], [1.94, 9.65, 24.24], [5.79, 2.33, 7.25], [3.86, 1.22, 6.64], [3.86, 0.0, 8.66], [5.79, 4.1, 8.76], [5.8, 2.72, 10.7], [3.86, 1.34, 10.66], [3.86, 0.0, 12.6], [5.8, 4.1, 12.6], [5.8, 2.73, 14.54], [3.86, 1.37, 14.54], [3.86, 0.0, 16.47], [5.8, 4.1, 16.47], [5.8, 2.73, 18.4], [3.86, 1.37, 18.4], [3.87, 10.88, 20.29], [5.8, 4.13, 20.34], [5.8, 2.74, 22.26], [3.87, 1.39, 22.12], [3.88, 0.16, 24.1], [5.82, 3.8, 24.35], [5.79, 7.79, 7.25], [3.86, 6.69, 6.64], [3.86, 5.47, 8.66], [5.79, 9.56, 8.76], [5.8, 8.18, 10.7], [3.86, 6.81, 10.66], [3.86, 5.46, 12.6], [5.8, 9.56, 12.6], [5.8, 8.2, 14.54], [3.86, 6.83, 14.54], [3.86, 5.46, 16.47], [5.8, 9.56, 16.47], [5.8, 8.2, 18.4], [3.86, 6.83, 18.4], [3.87, 5.49, 20.36], [5.8, 9.51, 20.36], [5.8, 8.19, 22.33], [3.87, 6.79, 22.39], [3.89, 5.28, 24.28], [5.8, 9.65, 24.24], [6.04, 8.62, 36.96], [0.25, 6.81, 34.61], [6.04, 8.64, 31.89], [0.69, 7.04, 29.41], [7.7, 8.2, 25.92], [6.04, 4.98, 36.96], [0.25, 3.16, 34.61], [6.04, 5.0, 31.89], [0.15, 3.04, 29.27], [5.84, 5.14, 26.93], [6.04, 1.33, 36.96], [0.25, 10.45, 34.61], [6.04, 1.36, 31.89], [0.0, 10.4, 29.24], [5.84, 1.35, 26.34], [2.18, 8.62, 36.96], [4.11, 6.81, 34.61], [2.17, 8.64, 31.89], [4.55, 7.04, 29.42], [3.84, 8.2, 25.92], [2.18, 4.98, 36.96], [4.11, 3.16, 34.61], [2.17, 5.0, 31.89], [4.02, 3.04, 29.27], [1.98, 5.14, 26.93], [2.18, 1.33, 36.96], [4.11, 10.45, 34.61], [2.17, 1.36, 31.89], [3.87, 10.4, 29.24], [1.97, 1.35, 26.34]], "largest_force_eV_per_A": 0.07}, "notes_on_the_results": {"warnings": ["The joined cell has rearranged, moving an atom of La in La by 1.9 Å, and another search could end elsewhere."]}, "run_times": ["structure search with the learned potential PET-MAD and D3 (110 atoms): 186 s on 16 vCPUs (Intel Xeon).", "r²SCAN+rVV10 potentials and edges of a bulk crystal in our DFT code (2 atoms): 12 s on 16 vCPUs (AMD EPYC).", "HSE06 band edges of a bulk crystal in our DFT code (2 atoms): 4 s on 16 vCPUs (AMD EPYC).", "r²SCAN+rVV10 relaxation of a slab in our DFT code, 3 runs (30 to 110 atoms): 37 to 999 s each on 16 vCPUs (Intel Xeon).", "r²SCAN+rVV10 single point of a slab in our DFT code, 3 runs (30 to 110 atoms): 66 to 261 s each on 16 vCPUs (Intel Xeon)."]}